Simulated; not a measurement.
{"formula": "Bi6SnTe10", "space_group": "R-3m", "property": "band gap", "method": {"name": "HSE06, without phonons or spin–orbit coupling, but for the values that name the coupling", "program": "dft", "known_error": "In our tests on 56 compounds of Tl, Pb or Bi, HSE06 without spin–orbit coupling missed the measured gap by 0.5 eV on average, and was usually too wide."}, "notes": ["The change that spin–orbit coupling makes to the gap is from HSE06 made self-consistent with it.", "The gap with the coupling is the one to compare with measurement.", "In our tests on 16 gaps under 4 eV, HSE06 with the coupling was 0.2 eV narrower than measured on average, and it can be 1 eV narrower in an ionic crystal.", "Coordinates of k are in the reciprocal axes of the conventional cell.", "The remaining notes are on the crystal's structure and ground state.", "The ground state's band edges weren't searched for again with spin–orbit coupling, so its gap with that may be too wide. The ground state's two gaps alone don't show whether spin–orbit coupling has inverted the bands."], "caution": "Some of these results are doubtful; see the notes after them.", "values": {"band_gap_eV": 0.8, "gap_type": "direct", "valence_top_at": "zone-boundary point k = (0, 0, 1.5)", "conduction_bottom_at": "zone-boundary point k = (0, 0, 1.5)", "least_direct_gap_eV": 0.8, "band_gap_with_spin_orbit_eV": 0.09, "gap_type_with_spin_orbit": "indirect, but nearly direct", "least_direct_gap_with_spin_orbit_eV": 0.1}, "structure": {"cell": {"a": 4.403, "c": 105.11}, "sites": [["Bi", "6c", 0, 0, 0.2356], ["Bi", "6c", 0, 0, 0.2961], ["Bi", "6c", 0, 0, 0.4698], ["Sn", "3a", 0, 0, 0], ["Te", "6c", 0, 0, 0.0534], ["Te", "6c", 0, 0, 0.1171], ["Te", "6c", 0, 0, 0.1806], ["Te", "6c", 0, 0, 0.351], ["Te", "6c", 0, 0, 0.4148]], "relaxed_in": "r²SCAN+rVV10", "starting_structure": "a guess, made by putting other elements into another crystal's structure, and relaxing or resizing it with learned potentials"}, "ground_state": {"method": "r²SCAN+rVV10", "program": "dft", "energy_above_hull_meV_per_atom": 0, "band_gap_eV": 0.65, "band_gap_with_spin_orbit_eV": 0.09, "magnetic_order": "none"}, "notes_on_the_results": {"notes": ["In so narrow a gap the coupling may have inverted the bands, which this calculation doesn't check."]}, "run_times": {"this_property": ["HSE06 single point with band energies (17 atoms, 49 k-points, bands at 8 k-points): 61 s on 32 vCPUs (AMD EPYC).", "HSE06 single point with band energies (17 atoms, 16 k-points, bands at 6 k-points): 46 s on 16 vCPUs (AMD EPYC).", "HSE06+SOC single point with band energies, 5 runs (17 atoms, 16 k-points): from 12 min (bands at 2 k-points) to 17 min (bands at 7 k-points) on 8 vCPUs (AMD EPYC), summing to 70 min.", "Together these used 10 vCPU-hours."]}}